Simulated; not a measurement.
{"title": "On AlN(0001), with three F for every four top Al atoms, one Al atom takes 2 acac in exchange for the surface's halide", "sort": "ligand exchange", "series": [{"series": "On fluorides and fluorinated surfaces, a metal atom takes 2 acac in exchange for the surface's halide", "what_changes": "the surface", "here": "AlN(0001), with three F for every four top Al atoms"}, {"series": "On AlN(0001), with three F for every four top Al atoms, one Al atom takes 2 of an anionic ligand in exchange for the surface's halide", "what_changes": "the ligand", "here": "acac"}, {"series": "On AlN(0001), with three F for every four top Al atoms, one Al atom takes one acac after another", "what_changes": "their number", "here": 2}], "method": "The structures were to be converged with r²SCAN+rVV10 on a slab, in the DFT code, after any search for them with a learned potential.", "no_result": "In 144 relaxations, from the site as it was prepared, the potential found no minimum for the Al atom with 2 acac on it, or for a state on the way to it. Most often a ligand was no longer bonded to the reacting atom.", "run_times": ["r²SCAN+rVV10 relaxation, with the learned potential PET-MAD choosing the steps, 5 runs (152 to 165 atoms): 116 to 335 s each on 16 vCPUs (AMD EPYC, Intel Xeon).", "r²SCAN+rVV10 single point, with a search for lower electronic states, 5 runs (152 to 165 atoms): 199 to 521 s each on 16 vCPUs (AMD EPYC, Intel Xeon).", "search for low forms with the learned potential PET-MAD and D3(BJ), 3 runs (152 to 165 atoms): 1,656 to 4,110 s each on 16 vCPUs (AMD EPYC, Intel Xeon).", "rev-vdW-DF2 single point, with a search for lower electronic states, 2 runs (152 to 165 atoms): 293 to 305 s each on 16 vCPUs (Intel Xeon).", "RPBE single point, with a search for lower electronic states, 2 runs (152 to 165 atoms): 114 to 251 s each on 16 vCPUs (AMD EPYC, Intel Xeon).", "HSE06-D3(BJ) single point, with a search for lower electronic states, 2 runs (152 to 165 atoms): 786 to 963 s each on 16 vCPUs (AMD EPYC).", "ωB97M-V single point, with a search for lower electronic states (152 atoms): 5,184 s on 16 vCPUs (Intel Xeon).", "a run of the DFT code that needed more memory (165 atoms): 2,555 s on 16 vCPUs (Intel Xeon).", "ωB97M-V single point, with a search for lower electronic states (165 atoms): 79 s on one H100.", "search for a molecule's low forms with the learned potential OrbMol-v2, 4 runs (2 to 29 atoms): 16 to 932 s each on 8 vCPUs (AMD EPYC).", "r²SCAN+rVV10 relaxation of a molecule in the DFT code, with the learned potential OrbMol-v2 choosing the steps, 4 runs (2 to 29 atoms): 12 to 823 s each on 16 vCPUs (AMD EPYC).", "r²SCAN+rVV10 single point of a molecule in the DFT code, with a search for lower electronic states, 3 runs (2 to 16 atoms): 32 to 53 s each on 8 vCPUs (AMD EPYC).", "rev-vdW-DF2 single point of a molecule in the DFT code, with a search for lower electronic states, 3 runs (2 to 16 atoms): 18 to 34 s each on 8 vCPUs (AMD EPYC).", "RPBE single point of a molecule in the DFT code, with a search for lower electronic states, 3 runs (2 to 16 atoms): 9 to 20 s each on 8 vCPUs (AMD EPYC).", "HSE06-D3(BJ) single point of a molecule in the DFT code, with a search for lower electronic states, 3 runs (15 to 29 atoms): 13 to 19 s each on one H200.", "ωB97M-V single point of a molecule in the DFT code, with a search for lower electronic states, 3 runs (15 to 29 atoms): 21 to 29 s each on one H200.", "HSE06-D3(BJ) single point of a molecule in the DFT code, with a search for lower electronic states (2 atoms): 19 s on 8 vCPUs (AMD EPYC).", "ωB97M-V single point of a molecule in the DFT code, with a search for lower electronic states (2 atoms): 66 s on 8 vCPUs (AMD EPYC).", "r²SCAN+rVV10 single point of a molecule in the DFT code, with a search for lower electronic states (29 atoms): 47 s on 16 vCPUs (AMD EPYC).", "rev-vdW-DF2 single point of a molecule in the DFT code, with a search for lower electronic states (29 atoms): 32 s on 16 vCPUs (AMD EPYC).", "RPBE single point of a molecule in the DFT code, with a search for lower electronic states (29 atoms): 17 s on 16 vCPUs (AMD EPYC)."]}